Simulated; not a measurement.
{"material": "Fm-3m CdO(100) on P6₃/mmc WSe₂(0001)", "family": "junctions of semiconductors and insulators", "design": {"substrate": "WSe2", "film": "CdO", "fit": 1}, "method": "One abrupt interface between two stoichiometric slabs in vacuum, at 0 K, with the film strained to the substrate. Indices are on the axes of each space group's standard setting. Each crystal was relaxed beforehand in r²SCAN+rVV10 in VASP. The learned potential PET-MAD ranked its faces and endings, and with D3 chose the arrangement, and but for magnetic metals and some other magnets set the film's thinning and inner displacements and each slab's far face, which DFT holds as they are. r²SCAN+rVV10 in our DFT code (PAW, 480 eV, dipole correction) relaxed up to 6 Å on each side of the interface, and the same atoms of each slab alone, for up to three pairs of endings. The values are those of the pair with the highest work of separation less the cost of its two cuts, which is the potential's less what the bare slabs gain in DFT. Band edges are those of the unstrained bulk crystals in HSE06, plus any spin–orbit shift from r²SCAN in VASP, lined up by the atoms' potentials in each slab's middle, and followed to the interface along any field there.", "check_against_measurements": {"summary": "The valence offsets were compared with published measurements on 103 pairs, whatever face was measured, and the conduction offsets on 40, many of them derived from measured gaps. They were 0.91 and 0.93 eV off (root mean square). Half of the valence offsets were within 0.38 eV, but 19 missed by over 1 eV, and the worst by 3.9 eV. Sorted afterwards, those with a face that is said to be made neutral by a partly filled plane, or with a warning of a field, did no better than predicting no change, and those with a gap of over 6 eV were about 1.2 eV off. The work and the dipole are unchecked. About a fifth of the library was added after this comparison: most of its magnets, ordered alloys and semimetals, every crystal of over 24 atoms, and those with Pr, Nd or a noble gas.", "properties": {"valence offset": {"bar": "missed, with a mean error in a change of 0.92 eV, against a bar of 0.35 and 1.76 for predicting no change", "least_change_taken_as_resolved": "0.95 eV"}, "conduction offset": {"bar": "missed, with a mean error in a change of 0.70 eV, against a bar of 0.35 and 1.42 for predicting no change", "least_change_taken_as_resolved": "0.95 eV"}}}, "known_limit": "Our DFT code often warns that a k-mesh, which is shifted off Γ, lacks the crystal's symmetry. For 107 bulk crystals with that warning, the HSE06 gaps were within 0.1 eV of VASP's. Its effect on the slabs is untested.", "warnings": ["Nothing tests how far the two crystals would react in time, or whether this interface could be grown. Other faces, endings or oxygen contents can give very different values."], "caution": "Some of these results are doubtful; see the notes after them.", "substrate": {"formula": "WSe2", "space_group": "P6_3/mmc", "lattice_lengths_A": [3.299, 3.299, 13.083], "face": "(0001)", "cells_in_the_ending": 1, "outer_planes_before_relaxing": "Se, W at 1.7 Å", "on_the_relaxed_bare_face": "each element's outermost atom lies at a depth of 0.0 Å for Se and 1.7 Å for W", "hse06_gap_eV": 1.42, "r2scan_rvv10_gap_without_spin_orbit_coupling_eV": 1.12, "spin_orbit_coupling_included": true, "bare_ionisation_energy_eV": 5.12, "bare_electron_affinity_eV": 3.7}, "film": {"formula": "CdO", "space_group": "Fm-3m", "lattice_lengths_A": [4.706, 4.706, 4.706], "face": "(100)", "cells_in_the_ending": 1, "outer_planes_before_relaxing": "CdO, CdO at 2.4 Å", "on_the_relaxed_bare_face": "each element's outermost atom lies at a depth of 0.0 Å for O and 0.0 Å for Cd", "note": "The lattice lengths are the unstrained crystal's, and the bare levels the strained film's.", "hse06_gap_eV": 0.88, "r2scan_rvv10_gap_without_spin_orbit_coupling_eV": 0.06, "spin_orbit_coupling_included": true, "bare_ionisation_energy_eV": 5.64, "bare_electron_affinity_eV": 4.76}, "fit": "5 cells of CdO(100) on 6 of WSe₂(0001), with [011] along [11-20], in 56.6 Å² and 172 atoms; the film is strained by +3.0% and −0.8% in the plane and −0.9% along its normal", "values": {"valence_offset_eV": -0.46, "conduction_offset_eV": -1.0, "work_of_separation_J_per_m2": 0.53, "shortest_distance_across_A": 3.02, "interface_dipole_eV": 0.06, "alignment": "staggered (type II), with the lower conduction edge in CdO and the higher valence edge in WSe₂"}, "standard_errors": {}, "definitions": {"valence_offset_eV": "The film's valence edge less the substrate's.", "conduction_offset_eV": "The film's conduction edge less the substrate's.", "work_of_separation_J_per_m2": "The energy to part the interface into two relaxed slabs, with the film still strained.", "shortest_distance_across_A": "The shortest distance between an atom of the substrate and one of the film.", "interface_dipole_eV": "How far joining raises the film's levels against the substrate's, from where a common vacuum level puts them."}, "search": ["the learned potential PET-MAD, with D3's dispersion, relaxed 32 placings, and has a work of separation of 0.50 J/m² for this one", "WSe₂ ends, before relaxing and in one cell of its face, in Se, W at 1.7 Å", "CdO ends, before relaxing and in one cell of its face, in CdO, CdO at 2.4 Å"], "other_endings": [], "bonding": "shortest distance across 3.02 Å (Cd–Se, the film's atom first); contacts within 1.17 times their covalent radii and 0.7 Å of both atoms' shortest: Cd–Se 1.8 per nm² at 3.02 Å", "structure": {"cell_A": [[3.299, 0.0, 0.0], [0.0, 17.144, 0.0], [0.0, 0.0, 60.48]], "symbols": "Se W Se Se W Se Se W Se Se W Se Se W Se Se W Se Se W Se Se W Se Se W Se Se W Se Se W Se Se W Se Se W Se Se W Se Se W Se Se W Se Se W Se Se W Se Se W Se Se W Se Se W Se Se W Se Se W Se Se W Se Cd O Cd O Cd O Cd O Cd O Cd O Cd O Cd O Cd O Cd O Cd O Cd O Cd O Cd O Cd O Cd O Cd O Cd O Cd O Cd O Cd O Cd O Cd O Cd O Cd O Cd O Cd O Cd O Cd O Cd O Cd O Cd O Cd O Cd O Cd O Cd O Cd O Cd O Cd O Cd O Cd O Cd O Cd O Cd O Cd O Cd O Cd O Cd O Cd O Cd O", "substrate_atoms": 72, "positions_from_the_learned_potential_A": [[1.66, 0.95, 6.71], [0.0, 1.9, 8.37], [1.65, 0.95, 10.03], [3.3, 1.9, 13.35], [1.65, 0.95, 15.02], [3.3, 1.9, 16.68], [1.65, 0.95, 19.89], [3.3, 1.9, 21.56], [1.65, 0.95, 23.22], [0.13, 1.87, 26.59], [1.78, 0.9, 28.24], [0.13, 1.86, 29.9], [0.01, 3.8, 6.71], [1.65, 4.76, 8.37], [0.0, 3.8, 10.03], [1.65, 4.76, 13.35], [3.3, 3.81, 15.02], [1.65, 4.76, 16.68], [3.3, 3.81, 19.89], [1.65, 4.76, 21.56], [3.3, 3.81, 23.22], [1.77, 4.72, 26.58], [0.12, 3.78, 28.25], [1.77, 4.75, 29.89], [1.66, 6.66, 6.71], [0.0, 7.61, 8.37], [1.65, 6.66, 10.03], [-0.0, 7.62, 13.35], [1.65, 6.67, 15.02], [-0.0, 7.62, 16.68], [1.65, 6.67, 19.89], [-0.0, 7.62, 21.56], [1.65, 6.67, 23.22], [0.13, 7.56, 26.54], [1.78, 6.64, 28.21], [0.13, 7.62, 29.85], [0.01, 9.52, 6.71], [1.65, 10.47, 8.37], [0.0, 9.52, 10.03], [1.65, 10.48, 13.35], [3.3, 9.52, 15.02], [1.65, 10.48, 16.68], [3.3, 9.52, 19.89], [1.65, 10.48, 21.56], [3.3, 9.52, 23.22], [1.77, 10.43, 26.49], [0.12, 9.5, 28.16], [1.77, 10.45, 29.82], [1.66, 12.37, 6.71], [0.0, 13.33, 8.37], [1.65, 12.37, 10.03], [-0.0, 13.33, 13.35], [1.65, 12.38, 15.02], [-0.0, 13.33, 16.68], [1.65, 12.38, 19.89], [-0.0, 13.33, 21.56], [1.65, 12.38, 23.22], [0.12, 13.31, 26.5], [1.77, 12.35, 28.15], [0.13, 13.27, 29.82], [0.01, 15.23, 6.71], [1.65, 16.18, 8.37], [0.0, 15.23, 10.03], [1.65, 16.19, 13.35], [3.3, 15.24, 15.02], [1.65, 16.19, 16.68], [3.3, 15.24, 19.89], [1.65, 16.19, 21.56], [3.3, 15.24, 23.22], [1.77, 16.17, 26.54], [0.12, 15.2, 28.19], [1.77, 16.12, 29.87], [3.13, 10.13, 53.76], [1.47, 11.84, 53.77], [1.48, 11.84, 51.46], [3.12, 10.13, 51.45], [3.13, 10.13, 49.15], [1.48, 11.84, 49.15], [1.48, 11.84, 46.82], [3.13, 10.13, 46.82], [3.13, 10.13, 44.48], [1.48, 11.84, 44.48], [1.48, 11.84, 42.15], [3.13, 10.13, 42.15], [3.13, 10.13, 39.82], [1.48, 11.84, 39.82], [1.48, 11.84, 37.49], [3.13, 10.13, 37.49], [3.12, 10.13, 35.17], [1.47, 11.84, 35.18], [1.46, 11.84, 32.87], [3.17, 10.12, 32.86], [3.13, 6.7, 53.76], [1.47, 8.41, 53.77], [1.48, 8.41, 51.46], [3.12, 6.7, 51.45], [3.13, 6.7, 49.15], [1.48, 8.41, 49.15], [1.48, 8.41, 46.82], [3.13, 6.7, 46.82], [3.13, 6.7, 44.48], [1.48, 8.41, 44.48], [1.48, 8.41, 42.15], [3.13, 6.7, 42.15], [3.13, 6.7, 39.82], [1.48, 8.41, 39.82], [1.48, 8.41, 37.49], [3.13, 6.7, 37.49], [3.12, 6.7, 35.18], [1.48, 8.42, 35.18], [1.48, 8.41, 32.87], [3.09, 6.7, 32.88], [3.13, 3.27, 53.76], [1.47, 4.98, 53.77], [1.48, 4.98, 51.46], [3.12, 3.27, 51.45], [3.13, 3.27, 49.15], [1.48, 4.99, 49.15], [1.48, 4.99, 46.82], [3.13, 3.27, 46.82], [3.13, 3.27, 44.48], [1.48, 4.99, 44.48], [1.48, 4.99, 42.15], [3.13, 3.27, 42.15], [3.13, 3.27, 39.82], [1.48, 4.99, 39.82], [1.48, 4.99, 37.49], [3.13, 3.27, 37.49], [3.12, 3.27, 35.18], [1.46, 4.98, 35.18], [1.45, 4.98, 32.88], [3.1, 3.27, 32.88], [3.13, 16.98, 53.76], [1.47, 1.55, 53.77], [1.48, 1.55, 51.46], [3.12, 16.99, 51.45], [3.13, 16.99, 49.15], [1.48, 1.56, 49.15], [1.48, 1.56, 46.82], [3.13, 16.99, 46.82], [3.13, 16.99, 44.48], [1.48, 1.56, 44.48], [1.48, 1.56, 42.15], [3.13, 16.99, 42.15], [3.13, 16.99, 39.82], [1.48, 1.56, 39.82], [1.48, 1.56, 37.49], [3.13, 16.99, 37.49], [3.12, 16.99, 35.17], [1.47, 1.55, 35.18], [1.48, 1.56, 32.87], [3.16, 17.0, 32.86], [3.13, 13.56, 53.76], [1.47, 15.27, 53.77], [1.48, 15.27, 51.46], [3.12, 13.56, 51.45], [3.13, 13.56, 49.15], [1.48, 15.27, 49.15], [1.48, 15.27, 46.82], [3.13, 13.56, 46.82], [3.13, 13.56, 44.48], [1.48, 15.27, 44.48], [1.48, 15.27, 42.15], [3.13, 13.56, 42.15], [3.13, 13.56, 39.82], [1.48, 15.27, 39.82], [1.48, 15.27, 37.49], [3.13, 13.56, 37.49], [3.11, 13.56, 35.18], [1.46, 15.28, 35.17], [1.46, 15.28, 32.86], [3.04, 13.56, 32.87]], "relaxed_positions_A": [[1.66, 0.95, 6.71], [0.0, 1.9, 8.37], [1.65, 0.95, 10.03], [3.3, 1.9, 13.35], [1.65, 0.95, 15.02], [3.3, 1.9, 16.68], [1.65, 0.95, 19.89], [3.3, 1.9, 21.56], [1.65, 0.95, 23.22], [0.11, 1.88, 26.56], [1.76, 0.92, 28.22], [0.12, 1.86, 29.9], [0.01, 3.8, 6.71], [1.65, 4.76, 8.37], [0.0, 3.8, 10.03], [1.65, 4.76, 13.35], [3.3, 3.81, 15.02], [1.65, 4.76, 16.68], [3.3, 3.81, 19.89], [1.65, 4.76, 21.56], [3.3, 3.81, 23.22], [1.76, 4.72, 26.57], [0.11, 3.77, 28.24], [1.76, 4.75, 29.88], [1.66, 6.66, 6.71], [0.0, 7.61, 8.37], [1.65, 6.66, 10.03], [0.0, 7.62, 13.35], [1.65, 6.67, 15.02], [0.0, 7.62, 16.68], [1.65, 6.67, 19.89], [0.0, 7.62, 21.56], [1.65, 6.67, 23.22], [0.11, 7.57, 26.52], [1.76, 6.65, 28.2], [0.12, 7.63, 29.85], [0.01, 9.52, 6.71], [1.65, 10.47, 8.37], [0.0, 9.52, 10.03], [1.65, 10.48, 13.35], [3.3, 9.52, 15.02], [1.65, 10.48, 16.68], [3.3, 9.52, 19.89], [1.65, 10.48, 21.56], [3.3, 9.52, 23.22], [1.76, 10.44, 26.48], [0.11, 9.5, 28.15], [1.76, 10.46, 29.81], [1.66, 12.37, 6.71], [0.0, 13.33, 8.37], [1.65, 12.37, 10.03], [0.0, 13.33, 13.35], [1.65, 12.38, 15.02], [0.0, 13.33, 16.68], [1.65, 12.38, 19.89], [0.0, 13.33, 21.56], [1.65, 12.38, 23.22], [0.12, 13.32, 26.47], [1.77, 12.35, 28.13], [0.12, 13.28, 29.81], [0.01, 15.23, 6.71], [1.65, 16.18, 8.37], [0.0, 15.23, 10.03], [1.65, 16.19, 13.35], [3.3, 15.24, 15.02], [1.65, 16.19, 16.68], [3.3, 15.24, 19.89], [1.65, 16.19, 21.56], [3.3, 15.24, 23.22], [1.76, 16.18, 26.52], [0.11, 15.2, 28.17], [1.76, 16.12, 29.85], [3.11, 10.13, 53.76], [1.46, 11.84, 53.77], [1.46, 11.84, 51.46], [3.11, 10.13, 51.45], [3.11, 10.13, 49.14], [1.46, 11.84, 49.14], [1.46, 11.84, 46.81], [3.11, 10.13, 46.81], [3.11, 10.13, 44.48], [1.46, 11.84, 44.48], [1.46, 11.84, 42.15], [3.11, 10.13, 42.15], [3.11, 10.13, 39.81], [1.46, 11.84, 39.81], [1.46, 11.84, 37.48], [3.11, 10.13, 37.48], [3.12, 10.13, 35.17], [1.46, 11.84, 35.17], [1.46, 11.84, 32.88], [3.17, 10.12, 32.85], [3.11, 6.7, 53.76], [1.46, 8.41, 53.77], [1.46, 8.41, 51.46], [3.11, 6.7, 51.45], [3.11, 6.7, 49.14], [1.46, 8.41, 49.14], [1.46, 8.41, 46.81], [3.11, 6.7, 46.81], [3.11, 6.7, 44.48], [1.46, 8.41, 44.48], [1.46, 8.41, 42.15], [3.11, 6.7, 42.15], [3.11, 6.7, 39.81], [1.46, 8.41, 39.81], [1.46, 8.41, 37.48], [3.11, 6.7, 37.48], [3.11, 6.7, 35.18], [1.47, 8.42, 35.17], [1.47, 8.41, 32.88], [3.08, 6.7, 32.87], [3.11, 3.27, 53.76], [1.46, 4.98, 53.77], [1.46, 4.98, 51.46], [3.11, 3.27, 51.45], [3.11, 3.27, 49.14], [1.46, 4.99, 49.14], [1.46, 4.99, 46.81], [3.11, 3.27, 46.81], [3.11, 3.27, 44.48], [1.46, 4.99, 44.48], [1.46, 4.99, 42.15], [3.11, 3.27, 42.15], [3.11, 3.27, 39.81], [1.46, 4.99, 39.81], [1.46, 4.99, 37.48], [3.11, 3.27, 37.48], [3.11, 3.27, 35.18], [1.45, 4.99, 35.17], [1.44, 4.98, 32.88], [3.09, 3.27, 32.87], [3.11, 16.98, 53.76], [1.46, 1.56, 53.77], [1.46, 1.56, 51.46], [3.11, 16.99, 51.45], [3.11, 16.99, 49.14], [1.46, 1.56, 49.14], [1.46, 1.56, 46.81], [3.11, 16.99, 46.81], [3.11, 16.99, 44.48], [1.46, 1.56, 44.48], [1.46, 1.56, 42.15], [3.11, 16.99, 42.15], [3.11, 16.99, 39.81], [1.46, 1.56, 39.81], [1.46, 1.56, 37.48], [3.11, 16.99, 37.48], [3.11, 16.99, 35.17], [1.47, 1.55, 35.17], [1.47, 1.56, 32.88], [3.16, 17.0, 32.85], [3.11, 13.56, 53.76], [1.46, 15.27, 53.77], [1.46, 15.27, 51.46], [3.11, 13.56, 51.45], [3.11, 13.56, 49.14], [1.46, 15.27, 49.14], [1.46, 15.27, 46.81], [3.11, 13.56, 46.81], [3.11, 13.56, 44.48], [1.46, 15.27, 44.48], [1.46, 15.27, 42.15], [3.11, 13.56, 42.15], [3.11, 13.56, 39.81], [1.46, 15.27, 39.81], [1.46, 15.27, 37.48], [3.11, 13.56, 37.48], [3.11, 13.56, 35.18], [1.46, 15.28, 35.17], [1.45, 15.28, 32.87], [3.03, 13.56, 32.87]], "largest_force_eV_per_A": 0.032}, "notes_on_the_results": {"warnings": ["r²SCAN all but closes CdO's gap, so its edges are less sure."]}, "run_times": ["structure search with the learned potential PET-MAD and D3 (172 atoms): 201 s on 16 vCPUs (AMD EPYC).", "r²SCAN+rVV10 potentials and edges of a bulk crystal in our DFT code, 2 runs (2 to 6 atoms): 6 s each on 16 vCPUs (AMD EPYC).", "HSE06 band edges of a bulk crystal in our DFT code, 2 runs (2 to 6 atoms): 5 to 15 s each on 16 vCPUs (AMD EPYC).", "r²SCAN+rVV10 relaxation of a slab in our DFT code, 3 runs (72 to 172 atoms): 44 to 724 s each on 16 vCPUs (AMD EPYC, Intel Xeon).", "r²SCAN+rVV10 single point of a slab in our DFT code, 3 runs (72 to 172 atoms): 100 to 501 s each on 16 vCPUs (AMD EPYC, Intel Xeon)."]}